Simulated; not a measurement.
{"formula": "OsOCl3", "space_group": "P4_2/mnm", "property": "orbital make-up of the electronic states", "method": {"name": "r²SCAN+rVV10, with Löwdin's projections of the states", "program": "our DFT code", "known_error": "In our tests on 61 crystals, our DFT code and VASP agreed within 0.05 eV on a centre and 1 point on a share nine times in ten, but another choice of orbitals often changes a share by 10 to 60% of itself, and typically moves a centre by 0.1 eV, or by 0.3 for an early metal's d and 0.7 for a metal's p."}, "notes": ["Our DFT code projects the states on free atoms' orbitals, made orthogonal by Löwdin's method, and our own script averages over energy, so counts and shares are approximate.", "A shell's centre is the mean energy of the middle 80% of its filled states, over all its element's atoms, and its marks are the means around their 10% and 90% points. Its count includes its share of the bonds, so a formally empty shell has one too.", "What a shell has below the lowest energy that is counted, as in the 2s bands of N, O and F, is left out, so its count can be short.", "Energies are from the valence-band top, and states are counted down to −12 eV. A shell may have gaps between its marks, so its centre is a mean and needn't be a level. Weight in a distant band can pull a mark far out, and the centre too.", "The shares of the highest filled and the lowest empty state are means over any states that are degenerate with them. Those within 0.3 eV can differ, since a flatter band nearby can outweigh that state.", "The rest of the states lies in shells that aren't named, such as most elements' outer s, or in no orbital, as between the atoms. Most metals' empty p shells aren't projected on, so their neighbours' counts and shares take in part of that weight.", "These states are calculated without spin–orbit coupling, which would split Os 5d.", "The remaining notes are on the crystal's structure and ground state.", "Without a U, the gap in r²SCAN+rVV10 of a compound with moments on an open d shell can be several times too narrow.", "The magnetic orders were compared without spin–orbit coupling, which is strong on Os, and can change which is lowest.", "r²SCAN+rVV10 can choose the wrong magnetic order, or give one to a crystal that really has none."], "caution": "The crystal's structure or ground state is in some doubt; see the notes after the results.", "structure": {"cell": {"a": 10.562, "c": 3.703}, "sites": [["Os", "4f", 0.1225, 0.1225, 0], ["O", "4g", 0.3812, 0.6188, 0], ["Cl", "4g", 0.1084, 0.8916, 0], ["Cl", "8i", 0.1099, 0.3355, 0]], "relaxed_in": "r²SCAN+rVV10", "starting_structure": "a guess, made by putting other elements into another crystal's structure, and relaxing or resizing it with learned potentials"}, "values": {"filled_shells": {"Os 5d": {"electrons_per_atom": 5.7, "centre_eV": -4.26, "lower_mark_eV": -6.9, "upper_mark_eV": -0.4}, "O 2p": {"electrons_per_atom": 4.7, "centre_eV": -4.85, "lower_mark_eV": -8.1, "upper_mark_eV": -1.5}, "Cl 3p": {"electrons_per_atom": 5.2, "centre_eV": -3.11, "lower_mark_eV": -5.8, "upper_mark_eV": -1.2}}, "shares_within_0.3_eV_of_the_valence_band_top_percent": {"Os 5d": 45, "Cl 3p": 35, "O 2p": 19, "the rest": 1}, "shares_within_0.3_eV_of_the_conduction_band_bottom_percent": {"Os 5d": 57, "Cl 3p": 40, "O 2p": 1, "the rest": 2}, "shares_of_the_highest_filled_state_percent": {"Os 5d": 49, "O 2p": 29, "Cl 3p": 20, "the rest": 2}, "shares_of_the_lowest_empty_state_percent": {"Os 5d": 57, "Cl 3p": 40, "O 2p": 1, "the rest": 2}}, "ground_state": {"method": "r²SCAN+rVV10", "program": "our DFT code", "energy_above_hull_meV_per_atom": 0, "magnetic_order": "antiferromagnetic"}, "notes_on_the_results": {"notes": ["The remaining notes are on the crystal's structure and ground state.", "In its magnetic order, a distortion shifts atoms by up to 0.03 Å, which is averaged out in the structure that is given.", "The ground state's band edges weren't searched for again with spin–orbit coupling, so its gap with that may be too wide."]}, "run_times": {"this_property": ["Our DFT code, r²SCAN+rVV10 single point with density of states (40 atoms, 36 k-points, 288-point k-mesh for the density of states, spin-polarised): 4.8 min on 16 vCPUs (Intel Xeon)."]}}